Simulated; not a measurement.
{"material": "P-4m2 AlInP₂(100) [zincblende (110)] on R-3m CaGa₂As₂(11-20)", "family": "junctions of semiconductors and insulators", "design": {"substrate": "CaGa2As2", "film": "AlInP2", "fit": 1}, "method": "One abrupt interface between two stoichiometric slabs in vacuum, at 0 K, with the film strained to the substrate. Indices are on the axes of each space group's standard setting. Each crystal was relaxed beforehand in r²SCAN+rVV10 in VASP. The learned potential PET-MAD ranked its faces and endings, and with D3 chose the arrangement, and but for magnetic metals and some other magnets set the film's thinning and inner displacements and each slab's far face, which DFT holds as they are. r²SCAN+rVV10 in our DFT code (PAW, 480 eV, dipole correction) relaxed up to 6 Å on each side of the interface, and the same atoms of each slab alone, for up to three pairs of endings. The values are those of the pair with the highest work of separation less the cost of its two cuts, which is the potential's less what the bare slabs gain in DFT. Band edges are those of the unstrained bulk crystals in HSE06, plus any spin–orbit shift from r²SCAN in VASP, lined up by the atoms' potentials in each slab's middle, and followed to the interface along any field there.", "check_against_measurements": {"summary": "The valence offsets were compared with published measurements on 103 pairs, whatever face was measured, and the conduction offsets on 40, many of them derived from measured gaps. They were 0.91 and 0.93 eV off (root mean square). Half of the valence offsets were within 0.38 eV, but 19 missed by over 1 eV, and the worst by 3.9 eV. Sorted afterwards, those with a face that is said to be made neutral by a partly filled plane, or with a warning of a field, did no better than predicting no change, and those with a gap of over 6 eV were about 1.2 eV off. The work and the dipole are unchecked. About a fifth of the library was added after this comparison: most of its magnets, ordered alloys and semimetals, every crystal of over 24 atoms, and those with Pr, Nd or a noble gas.", "properties": {"valence offset": {"bar": "missed, with a mean error in a change of 0.92 eV, against a bar of 0.35 and 1.76 for predicting no change", "least_change_taken_as_resolved": "0.95 eV"}, "conduction offset": {"bar": "missed, with a mean error in a change of 0.70 eV, against a bar of 0.35 and 1.42 for predicting no change", "least_change_taken_as_resolved": "0.95 eV"}}}, "known_limit": "Our DFT code often warns that a k-mesh, which is shifted off Γ, lacks the crystal's symmetry. For 107 bulk crystals with that warning, the HSE06 gaps were within 0.1 eV of VASP's. Its effect on the slabs is untested.", "warnings": ["Under this face, AlInP₂'s ordered cell has planes with unlike shares of In and Al, where a random alloy's are alike. So its bare levels and the values belong to this ordering and ending, and needn't be the alloy's.", "AlInP₂ is a small ordered cell, which stands for a crystal whose mixed atoms are usually disordered. Its gap and band edges may differ from a random one's by a few tenths of an eV.", "Nothing tests how far the two crystals would react in time, or whether this interface could be grown. Other faces, endings or oxygen contents can give very different values."], "substrate": {"formula": "CaGa2As2", "space_group": "R-3m", "lattice_lengths_A": [3.976, 3.976, 24.89], "face": "(11-20)", "cells_in_the_ending": 1, "outer_planes_before_relaxing": "CaGa₂As₂, CaGa₂As₂ at 2.0 Å", "on_the_relaxed_bare_face": "each element's outermost atom lies at a depth of 0.0 Å for As, 0.2 Å for Ca and 0.4 Å for Ga", "hse06_gap_eV": 0.4, "r2scan_rvv10_gap_without_spin_orbit_coupling_eV": 0.18, "spin_orbit_coupling_included": true, "bare_ionisation_energy_eV": 3.32, "bare_electron_affinity_eV": 2.92}, "film": {"formula": "AlInP2", "space_group": "P-4m2", "lattice_lengths_A": [4.0, 4.0, 5.688], "face": "(100)", "cells_in_the_ending": 1, "outer_planes_before_relaxing": "AlP, InP at 2.0 Å", "on_the_relaxed_bare_face": "each element's outermost atom lies at a depth of 0.0 Å for P, 0.7 Å for Al and 2.1 Å for In", "note": "The lattice lengths are the unstrained crystal's, and the bare levels the strained film's.", "hse06_gap_eV": 2.19, "r2scan_rvv10_gap_without_spin_orbit_coupling_eV": 1.84, "spin_orbit_coupling_included": true, "bare_ionisation_energy_eV": 5.95, "bare_electron_affinity_eV": 3.77}, "fit": "5 cells of AlInP₂(100) on 2 of CaGa₂As₂(11-20), with [011] along [1-100], in 114.3 Å² and 220 atoms; the film is strained by +1.5% and −1.0% in the plane and +0.1% along its normal", "values": {"valence_offset_eV": -1.77, "conduction_offset_eV": 0.01, "work_of_separation_J_per_m2": 1.04, "shortest_distance_across_A": 2.32, "interface_dipole_eV": 0.86, "alignment": "between types I and II, as the two conduction edges are nearly level"}, "standard_errors": {}, "definitions": {"valence_offset_eV": "The film's valence edge less the substrate's.", "conduction_offset_eV": "The film's conduction edge less the substrate's.", "work_of_separation_J_per_m2": "The energy to part the interface into two relaxed slabs, with the film still strained.", "shortest_distance_across_A": "The shortest distance between an atom of the substrate and one of the film.", "interface_dipole_eV": "How far joining raises the film's levels against the substrate's, from where a common vacuum level puts them."}, "search": ["the learned potential PET-MAD, with D3's dispersion, relaxed 32 placings of 2 pairs of endings, and has a work of separation of 1.06 J/m² for this one", "CaGa₂As₂ ends, before relaxing and in one cell of its face, in CaGa₂As₂, CaGa₂As₂ at 2.0 Å", "AlInP₂ ends, before relaxing and in one cell of its face, in AlP, InP at 2.0 Å", "AlInP₂'s indices are on its ordered cell's axes, and its (100) is the (110) face of its parent zincblende"], "other_endings": ["in the same DFT with AlInP₂ ending in InP, AlP at 2.0 Å, which ranks 0.09 J/m² behind: valence offset −1.76 eV, conduction offset +0.03 eV, dipole +0.70 eV and work of separation 0.95 J/m², with a bare ionisation energy of 5.78 eV for AlInP₂ and P–As nearest across (its joined cell's furthest atom, of In, moved 0.65 Å)"], "bonding": "shortest distance across 2.32 Å (P–As, the film's atom first); contacts within 1.17 times their covalent radii and 0.7 Å of both atoms' shortest: P–As 0.9 per nm² at 2.32 Å, P–Ga 1.8 per nm² at 2.40–2.51 Å, Al–As 2.6 per nm² at 2.49–2.54 Å, Al–Ga 0.9 per nm² at 2.64 Å, P–Ca 1.8 per nm² at 2.65–3.09 Å, Al–Ca 0.9 per nm² at 3.21 Å", "structure": {"cell_A": [[6.887, 0.0, 0.0], [-2.296, 16.593, 0.0], [0.0, 0.0, 56.0]], "symbols": "Ca Ga Ga As As Ca Ga Ga As As Ca Ga Ga As As Ca Ga Ga As As Ca Ga Ga As As Ca Ga Ga As As Ca Ga Ga As As Ca Ga Ga As As Ca Ga Ga As As Ca Ga Ga As As Ca Ga Ga As As Ca Ga Ga As As Ca Ga Ga As As Ca Ga Ga As As Ca Ga Ga As As Ca Ga Ga As As Ca Ga Ga As As Ca Ga Ga As As Ca Ga Ga As As Ca Ga Ga As As Ca Ga Ga As As Ca Ga Ga As As Ca Ga Ga As As Ca Ga Ga As As In P Al P In P Al P In P Al P In P Al P In P Al P In P Al P In P Al P In P Al P In P Al P In P Al P In P Al P In P Al P In P Al P In P Al P In P Al P In P Al P In P Al P In P Al P In P Al P In P Al P In P Al P In P Al P In P Al P In P Al P In P Al P", "substrate_atoms": 120, "positions_from_the_learned_potential_A": [[5.74, 8.3, 7.12], [1.52, 5.3, 7.37], [0.77, 2.98, 7.38], [5.64, 1.87, 6.91], [3.53, 6.44, 6.9], [2.29, 8.3, 8.9], [4.53, 5.37, 8.93], [4.65, 2.93, 8.94], [2.31, 1.91, 9.01], [-0.0, 6.39, 8.99], [5.74, 8.29, 11.01], [1.18, 5.38, 11.01], [1.11, 2.93, 11.01], [5.72, 1.9, 11.0], [3.46, 6.39, 11.0], [2.3, 8.3, 12.98], [4.59, 5.36, 12.98], [4.59, 2.94, 12.98], [2.3, 1.92, 12.98], [0.0, 6.38, 12.98], [-1.15, 8.3, 14.97], [1.15, 5.36, 14.97], [1.15, 2.94, 14.97], [5.74, 1.92, 14.97], [3.44, 6.38, 14.97], [2.3, 8.3, 16.95], [4.59, 5.36, 16.95], [4.59, 2.94, 16.95], [2.3, 1.92, 16.95], [0.0, 6.38, 16.95], [-1.15, 8.3, 18.94], [1.15, 5.36, 18.94], [1.15, 2.94, 18.94], [5.74, 1.92, 18.94], [3.44, 6.38, 18.94], [2.3, 8.3, 20.93], [4.59, 5.36, 20.93], [4.59, 2.94, 20.93], [2.3, 1.92, 20.93], [0.0, 6.38, 20.93], [-1.15, 8.3, 22.92], [1.15, 5.36, 22.92], [1.15, 2.94, 22.92], [5.74, 1.92, 22.92], [3.44, 6.38, 22.92], [2.29, 8.33, 24.88], [4.57, 5.3, 24.85], [4.55, 2.88, 24.93], [2.23, 1.92, 24.91], [-0.02, 6.34, 24.84], [5.76, 8.1, 26.76], [1.03, 5.33, 26.9], [0.99, 2.93, 26.92], [5.6, 1.95, 26.97], [3.36, 6.28, 26.77], [-2.2, 16.52, 28.99], [4.21, 5.56, 29.03], [4.28, 3.11, 28.92], [1.99, 2.07, 28.98], [-0.22, 6.34, 28.88], [3.44, 0.0, 7.12], [3.82, 13.6, 7.37], [3.07, 11.28, 7.38], [1.05, 10.16, 6.91], [-1.06, 14.74, 6.9], [4.59, 16.59, 8.9], [-0.06, 13.67, 8.93], [0.06, 11.23, 8.94], [4.6, 10.2, 9.01], [2.29, 14.68, 8.99], [1.15, 16.59, 11.01], [3.48, 13.67, 11.01], [3.4, 11.22, 11.01], [1.13, 10.2, 11.0], [-1.13, 14.69, 11.0], [-2.3, 16.59, 12.98], [0.0, 13.66, 12.98], [0.0, 11.23, 12.98], [4.59, 10.21, 12.98], [2.3, 14.68, 12.98], [1.15, 16.59, 14.97], [3.44, 13.66, 14.97], [3.44, 11.23, 14.97], [1.15, 10.21, 14.97], [-1.15, 14.68, 14.97], [-2.3, 16.59, 16.95], [-0.0, 13.66, 16.95], [0.0, 11.23, 16.95], [4.59, 10.21, 16.95], [2.3, 14.68, 16.95], [1.15, 16.59, 18.94], [3.44, 13.66, 18.94], [3.44, 11.23, 18.94], [1.15, 10.21, 18.94], [-1.15, 14.68, 18.94], [-2.3, 16.59, 20.93], [-0.0, 13.66, 20.93], [0.0, 11.23, 20.93], [4.59, 10.21, 20.93], [2.3, 14.68, 20.93], [1.15, 16.59, 22.92], [3.44, 13.66, 22.92], [3.44, 11.23, 22.92], [1.15, 10.21, 22.92], [-1.15, 14.68, 22.92], [6.84, 0.04, 24.96], [0.07, 13.69, 24.88], [-0.0, 11.26, 24.89], [4.61, 10.23, 24.91], [2.35, 14.67, 24.95], [3.37, 0.16, 27.02], [3.58, 13.64, 26.96], [3.58, 11.2, 27.02], [1.21, 10.34, 26.89], [-1.06, 14.69, 26.89], [2.32, 8.25, 28.54], [0.24, 13.83, 28.81], [0.04, 11.18, 28.93], [4.89, 9.86, 28.7], [2.43, 14.83, 28.79], [-1.43, 16.49, 48.53], [3.23, 15.58, 49.1], [2.33, 16.23, 47.01], [0.13, 15.31, 46.97], [-1.1, 16.25, 44.93], [3.37, 15.48, 44.97], [2.34, 16.22, 42.96], [0.15, 15.3, 42.96], [-1.09, 16.24, 40.96], [3.39, 15.46, 40.96], [2.34, 16.22, 38.96], [0.15, 15.3, 38.96], [-1.09, 16.24, 36.96], [3.39, 15.46, 36.96], [2.29, 16.27, 35.01], [0.09, 15.32, 34.93], [-1.24, 16.25, 32.97], [3.24, 15.5, 33.01], [2.08, 16.01, 30.99], [-0.18, 15.22, 30.87], [3.16, 3.21, 48.53], [0.94, 2.3, 49.1], [0.03, 2.96, 47.01], [4.73, 2.04, 46.97], [3.49, 2.97, 44.93], [1.07, 2.2, 44.97], [0.05, 2.95, 42.96], [4.74, 2.02, 42.96], [3.5, 2.96, 40.96], [1.1, 2.19, 40.96], [0.05, 2.95, 38.96], [4.74, 2.02, 38.96], [3.5, 2.96, 36.96], [1.1, 2.19, 36.96], [0.15, 2.98, 34.93], [4.84, 2.04, 34.96], [3.79, 2.85, 32.82], [1.31, 2.19, 32.95], [0.47, 2.88, 30.85], [5.13, 1.84, 30.76], [0.87, 9.85, 48.53], [5.53, 8.94, 49.1], [4.62, 9.6, 47.01], [2.43, 8.68, 46.97], [1.19, 9.61, 44.93], [-1.22, 8.84, 44.97], [4.64, 9.58, 42.96], [2.45, 8.66, 42.96], [1.21, 9.6, 40.96], [-1.2, 8.83, 40.96], [4.64, 9.58, 38.96], [2.45, 8.66, 38.96], [1.21, 9.6, 36.96], [-1.2, 8.83, 36.96], [4.61, 9.55, 34.94], [2.43, 8.63, 34.99], [1.07, 9.62, 33.1], [5.58, 8.85, 32.87], [4.29, 9.93, 31.1], [2.27, 8.72, 31.14], [5.46, 6.53, 48.53], [3.23, 5.62, 49.1], [2.33, 6.28, 47.01], [0.13, 5.36, 46.97], [5.79, 6.29, 44.93], [3.37, 5.52, 44.97], [2.34, 6.26, 42.96], [0.15, 5.34, 42.96], [5.8, 6.28, 40.96], [3.39, 5.51, 40.96], [2.34, 6.26, 38.96], [0.15, 5.34, 38.96], [5.8, 6.28, 36.96], [3.39, 5.51, 36.96], [2.41, 6.23, 34.94], [0.2, 5.37, 34.9], [5.94, 6.32, 32.81], [3.58, 5.4, 33.0], [2.72, 6.36, 31.04], [0.51, 5.33, 30.83], [3.16, 13.17, 48.53], [0.94, 12.26, 49.1], [0.03, 12.92, 47.01], [4.73, 11.99, 46.97], [3.49, 12.93, 44.93], [1.07, 12.16, 44.97], [0.05, 12.9, 42.96], [4.74, 11.98, 42.96], [3.5, 12.92, 40.96], [1.1, 12.14, 40.96], [0.05, 12.9, 38.96], [4.74, 11.98, 38.96], [3.5, 12.92, 36.96], [1.1, 12.14, 36.96], [-0.03, 12.92, 35.02], [4.69, 11.96, 34.98], [3.39, 12.97, 33.05], [1.0, 12.15, 33.06], [-0.36, 12.79, 31.25], [4.33, 12.26, 30.91]], "relaxed_positions_A": [[5.74, 8.3, 7.12], [1.52, 5.3, 7.37], [0.77, 2.98, 7.38], [5.64, 1.87, 6.91], [3.53, 6.44, 6.9], [2.29, 8.3, 8.9], [4.53, 5.37, 8.93], [4.65, 2.93, 8.94], [2.31, 1.91, 9.01], [-0.0, 6.39, 8.99], [5.74, 8.29, 11.01], [1.18, 5.38, 11.01], [1.11, 2.93, 11.01], [5.72, 1.9, 11.0], [3.46, 6.39, 11.0], [2.3, 8.3, 12.98], [4.59, 5.36, 12.98], [4.59, 2.94, 12.98], [2.3, 1.92, 12.98], [0.0, 6.38, 12.98], [-1.15, 8.3, 14.97], [1.15, 5.36, 14.97], [1.15, 2.94, 14.97], [5.74, 1.92, 14.97], [3.44, 6.38, 14.97], [2.3, 8.3, 16.95], [4.59, 5.36, 16.95], [4.59, 2.94, 16.95], [2.3, 1.92, 16.95], [0.0, 6.38, 16.95], [-1.15, 8.3, 18.94], [1.15, 5.36, 18.94], [1.15, 2.94, 18.94], [5.74, 1.92, 18.94], [3.44, 6.38, 18.94], [2.3, 8.3, 20.93], [4.59, 5.36, 20.93], [4.59, 2.94, 20.93], [2.3, 1.92, 20.93], [0.0, 6.38, 20.93], [-1.15, 8.3, 22.92], [1.15, 5.36, 22.92], [1.15, 2.94, 22.92], [5.74, 1.92, 22.92], [3.44, 6.38, 22.92], [2.29, 8.29, 24.85], [4.56, 5.3, 24.86], [4.55, 2.89, 24.92], [2.23, 1.91, 24.92], [-0.03, 6.34, 24.86], [5.74, 8.1, 26.76], [1.02, 5.33, 26.91], [1.01, 2.95, 26.92], [5.62, 1.96, 26.97], [3.35, 6.31, 26.79], [-2.2, 16.56, 28.95], [4.23, 5.55, 29.04], [4.3, 3.09, 28.91], [2.01, 2.06, 29.0], [-0.21, 6.35, 28.91], [3.44, 0.0, 7.12], [3.82, 13.6, 7.37], [3.07, 11.28, 7.38], [1.05, 10.16, 6.91], [-1.06, 14.74, 6.9], [4.59, 16.59, 8.9], [-0.06, 13.67, 8.93], [0.06, 11.23, 8.94], [4.6, 10.2, 9.01], [2.29, 14.68, 8.99], [1.15, 16.59, 11.01], [3.48, 13.67, 11.01], [3.4, 11.22, 11.01], [1.13, 10.2, 11.0], [-1.13, 14.69, 11.0], [-2.3, 16.59, 12.98], [0.0, 13.66, 12.98], [0.0, 11.23, 12.98], [4.59, 10.21, 12.98], [2.3, 14.68, 12.98], [1.15, 16.59, 14.97], [3.44, 13.66, 14.97], [3.44, 11.23, 14.97], [1.15, 10.21, 14.97], [-1.15, 14.68, 14.97], [-2.3, 16.59, 16.95], [0.0, 13.66, 16.95], [0.0, 11.23, 16.95], [4.59, 10.21, 16.95], [2.3, 14.68, 16.95], [1.15, 16.59, 18.94], [3.44, 13.66, 18.94], [3.44, 11.23, 18.94], [1.15, 10.21, 18.94], [-1.15, 14.68, 18.94], [-2.3, 16.59, 20.93], [0.0, 13.66, 20.93], [0.0, 11.23, 20.93], [4.59, 10.21, 20.93], [2.3, 14.68, 20.93], [1.15, 16.59, 22.92], [3.44, 13.66, 22.92], [3.44, 11.23, 22.92], [1.15, 10.21, 22.92], [-1.15, 14.68, 22.92], [6.85, 0.04, 24.93], [0.07, 13.68, 24.88], [-0.02, 11.27, 24.85], [4.6, 10.23, 24.92], [2.35, 14.68, 24.96], [3.39, 0.15, 27.0], [3.57, 13.65, 26.95], [3.55, 11.21, 26.99], [1.19, 10.32, 26.85], [-1.06, 14.66, 26.91], [2.26, 8.26, 28.55], [0.26, 13.85, 28.86], [-0.13, 11.37, 28.61], [4.87, 9.88, 28.71], [2.44, 14.84, 28.83], [-1.4, 16.48, 48.58], [3.25, 15.57, 49.15], [2.35, 16.23, 47.06], [0.16, 15.31, 47.02], [-1.08, 16.24, 44.97], [3.39, 15.47, 45.02], [2.37, 16.21, 43.0], [0.18, 15.29, 43.01], [-1.06, 16.23, 41.01], [3.41, 15.46, 41.0], [2.37, 16.21, 39.0], [0.18, 15.29, 39.0], [-1.06, 16.23, 37.0], [3.41, 15.46, 37.0], [2.3, 16.26, 35.05], [0.1, 15.32, 34.96], [-1.26, 16.28, 33.02], [3.23, 15.51, 33.02], [2.1, 16.06, 30.99], [-0.18, 15.26, 30.9], [3.19, 3.21, 48.58], [0.96, 2.3, 49.15], [0.05, 2.95, 47.06], [4.75, 2.03, 47.02], [3.51, 2.97, 44.97], [1.1, 2.2, 45.02], [0.07, 2.94, 43.0], [4.77, 2.02, 43.01], [3.53, 2.96, 41.01], [1.12, 2.18, 41.0], [0.07, 2.94, 39.0], [4.77, 2.02, 39.0], [3.53, 2.96, 37.0], [1.12, 2.18, 37.0], [0.17, 2.98, 34.96], [4.85, 2.04, 35.0], [3.81, 2.85, 32.84], [1.33, 2.2, 32.98], [0.5, 2.89, 30.86], [5.15, 1.86, 30.79], [0.89, 9.84, 48.58], [5.55, 8.94, 49.15], [4.64, 9.59, 47.06], [2.45, 8.67, 47.02], [1.22, 9.6, 44.97], [-1.2, 8.83, 45.02], [4.66, 9.58, 43.0], [2.47, 8.65, 43.01], [1.23, 9.59, 41.01], [-1.18, 8.82, 41.0], [4.66, 9.58, 39.0], [2.47, 8.65, 39.0], [1.23, 9.59, 37.0], [-1.18, 8.82, 37.0], [4.63, 9.54, 34.98], [2.44, 8.63, 35.02], [1.09, 9.59, 33.11], [5.61, 8.84, 32.92], [4.34, 9.9, 31.14], [2.33, 8.7, 31.16], [5.48, 6.52, 48.58], [3.25, 5.62, 49.15], [2.35, 6.27, 47.06], [0.16, 5.35, 47.02], [5.81, 6.28, 44.97], [3.39, 5.52, 45.02], [2.37, 6.26, 43.0], [0.18, 5.34, 43.01], [5.82, 6.27, 41.01], [3.41, 5.5, 41.0], [2.37, 6.26, 39.0], [0.18, 5.34, 39.0], [5.82, 6.27, 37.0], [3.41, 5.5, 37.0], [2.43, 6.23, 34.97], [0.21, 5.37, 34.94], [5.97, 6.3, 32.83], [3.61, 5.39, 33.04], [2.74, 6.34, 31.08], [0.53, 5.33, 30.86], [3.19, 13.16, 48.58], [0.96, 12.25, 49.15], [0.05, 12.91, 47.06], [4.75, 11.99, 47.02], [3.51, 12.92, 44.97], [1.1, 12.15, 45.02], [0.07, 12.9, 43.0], [4.77, 11.97, 43.01], [3.53, 12.91, 41.01], [1.12, 12.14, 41.0], [0.07, 12.9, 39.0], [4.77, 11.97, 39.0], [3.53, 12.91, 37.0], [1.12, 12.14, 37.0], [-0.01, 12.91, 35.07], [4.7, 11.96, 35.01], [3.42, 12.99, 33.07], [1.04, 12.13, 33.11], [-0.43, 12.97, 31.51], [4.38, 12.25, 30.92]], "largest_force_eV_per_A": 0.039}, "run_times": ["structure search with the learned potential PET-MAD and D3 (220 atoms): 484 s on 16 vCPUs (AMD EPYC).", "r²SCAN+rVV10 potentials and edges of a bulk crystal in our DFT code, 2 runs (4 to 5 atoms): 5 to 6 s each on 16 vCPUs (AMD EPYC).", "HSE06 band edges of a bulk crystal in our DFT code, 2 runs (4 to 5 atoms): 7 to 18 s each on 16 vCPUs (AMD EPYC).", "r²SCAN+rVV10 relaxation of a slab in our DFT code, 2 runs (220 atoms): 829 to 864 s each on 60 vCPUs (Intel Xeon).", "r²SCAN+rVV10 single point of a slab in our DFT code, 2 runs (220 atoms): 306 to 320 s each on 60 vCPUs (Intel Xeon).", "r²SCAN+rVV10 relaxation of a slab in our DFT code, 3 runs (100 to 120 atoms): 55 to 353 s each on 16 vCPUs (Intel Xeon).", "r²SCAN+rVV10 single point of a slab in our DFT code, 3 runs (100 to 120 atoms): 48 to 257 s each on 16 vCPUs (AMD EPYC, Intel Xeon)."]}